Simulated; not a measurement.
{"subject": "Segregation of Ta to the Σ9 (221)[1-10] symmetric tilt boundary of Rh (fcc)", "series": ["Guests at the Σ9 (221)[1-10] symmetric tilt boundary of Rh (fcc), in which the guest changes", "Ta at the grain boundaries of Rh (fcc), in which the boundary changes", "Ta at the Σ9 (221)[1-10] symmetric tilt boundary of fcc metals, in which the host changes"], "method": "Plane-wave PAW r²SCAN, at a cutoff of 450 eV, with no spin–orbit coupling, zero-point energy or entropy. The periodic cell has 152 sites and one guest for every 0.87 nm² of the boundary, 9.7 Å from its images. Its size is fixed, and its second boundary, whose atoms are held, is 12.3 Å away. The learned potential PET-MAD proposed forms at the boundary from 21 starts. r²SCAN relaxed 6 of those forms, mostly the likeliest to be lowest. The perfect crystal, in a cell of 108 sites, was searched likewise. The starts had the guest both on sites and in holes, and an atom that it replaces goes to the perfect crystal. A guest beside a vacancy wasn't tried, and a large one may lie lower there. Relaxations ran to 0.015 eV/Å, looser than the program's default, on 4 k-points with a Gaussian smearing of 0.25 eV. Each energy is a single point on 28 k-points, at a smearing of 0.15 eV, with a search for lower electronic states, extrapolated to no smearing. In those the program solves a few k-points and interpolates to the rest, which isn't its default, and the search's trials take a coarser mesh. The other cells' meshes are about as dense. The other methods are such single points on r²SCAN's lowest structures, scaled to their own volume of Rh: PBEsol (360 eV, lengths × 0.9943) and RPBE (360 eV, lengths × 1.0142). Neighbours are an element's atoms up to 1.25 times as far as its nearest. A segregation energy is a form's energy less that of the guest's lowest form in the perfect crystal, so a negative one means that the boundary binds it. Whether the guest would dissolve or precipitate isn't tested.", "known_errors": "In our tests on 14 cases in metals, twice the area moved the lowest segregation energy by 0.04 eV on average (6% of the mean size, and at most 0.20 eV), and the change in the work of separation by 0.05 eV on average (5% of the mean size, and at most 0.39 eV). Harder searches on other potentials found a form over 0.05 eV lower, in the bulk or at the boundary, in none of 40 random cases, and on the faces in 1 of 40.", "lab_check": "This sort missed its lab check, of segregation energies in metals. Differences between guests' enthalpies in one metal were off by 0.43 eV, or 139% of their measured size. The median of three of our higher-energy boundaries stood for a polycrystal. Ours is the lowest site's energy at 0 K, while a measurement is made hot, and averages over many sites.", "clean_boundary": {"method": "r²SCAN", "crystal": "fcc", "sigma": 9, "disorientation_deg": 38.94, "energy_J_m2": 1.179, "excess_volume_A": 0.27, "work_of_separation_J_m2": 3.84, "roomiest_hole_radius_A": 2.08, "roomiest_hole_radius_in_the_bulk_A": 1.9, "repeat_in_coincidence_cells": 1, "found_by": "A search of 1,850 trials on interatomic potentials, ranked by the learned PET-MAD, varied the grains' slide, the boundary's number of atoms and its repeat, at the crystal's composition. r²SCAN relaxed the lowest candidates, and this is the lowest of those that ended soundly, or the simplest that ties with it."}, "in_the_perfect_crystal": [{"form": "in place of Rh", "r²SCAN": {"site_without_the_guest": {"neighbours": "12 Rh at a mean 2.69 Å", "Voronoi_volume_A3": 13.7}, "guest_to_neighbours_A": {"Rh": [2.69, 2.69, 2.69, 2.69, 2.69, 2.69, 2.69, 2.69, 2.69, 2.69, 2.69, 2.69]}, "guest_Voronoi_volume_A3": 13.7, "largest_move_of_the_host_A": 0.03, "guest_Bader_charge_e": 1.62}}], "at_the_boundary": [{"form": "in place of Rh, 3.6 Å from the plane", "such_places_per_nm2": 9.23, "r²SCAN": {"site_without_the_guest": {"neighbours": "12 Rh at a mean 2.69 Å", "Voronoi_volume_A3": 13.8}, "guest_to_neighbours_A": {"Rh": [2.64, 2.67, 2.67, 2.68, 2.68, 2.69, 2.69, 2.69, 2.69, 2.75, 2.75, 2.75]}, "guest_Voronoi_volume_A3": 13.9, "largest_move_of_the_host_A": 0.03, "guest_Bader_charge_e": 1.64, "segregation_energy_eV": -0.21}}, {"form": "in place of Rh, 1.1 Å from the plane (the roomiest site)", "such_places_per_nm2": 9.23, "r²SCAN": {"site_without_the_guest": {"neighbours": "10 Rh at a mean 2.66 Å", "Voronoi_volume_A3": 14.9}, "guest_to_neighbours_A": {"Rh": [2.5, 2.58, 2.58, 2.69, 2.69, 2.73, 2.73, 2.79, 2.86, 2.86, 3.06]}, "guest_Voronoi_volume_A3": 15.2, "largest_move_of_the_host_A": 0.08, "guest_Bader_charge_e": 1.61, "segregation_energy_eV": 0.06}}, {"form": "in place of Rh, 3.0 Å from the plane (the tightest site)", "such_places_per_nm2": 9.23, "r²SCAN": {"site_without_the_guest": {"neighbours": "12 Rh at a mean 2.68 Å", "Voronoi_volume_A3": 13.6}, "guest_to_neighbours_A": {"Rh": [2.63, 2.67, 2.67, 2.67, 2.67, 2.67, 2.68, 2.68, 2.71, 2.71, 2.71, 2.71]}, "guest_Voronoi_volume_A3": 13.6, "largest_move_of_the_host_A": 0.05, "guest_Bader_charge_e": 1.62, "segregation_energy_eV": 0.09}}, {"form": "in place of Rh, 1.7 Å from the plane", "such_places_per_nm2": 9.23, "r²SCAN": {"site_without_the_guest": {"neighbours": "12 Rh at a mean 2.74 Å", "Voronoi_volume_A3": 14.6}, "guest_to_neighbours_A": {"Rh": [2.63, 2.63, 2.64, 2.65, 2.7, 2.7, 2.71, 2.71, 2.72, 2.81, 2.81, 3.22]}, "guest_Voronoi_volume_A3": 14.7, "largest_move_of_the_host_A": 0.06, "guest_Bader_charge_e": 1.59, "segregation_energy_eV": 0.16}}, {"form": "in place of Rh, 2.4 Å from the plane", "such_places_per_nm2": 9.23, "r²SCAN": {"site_without_the_guest": {"neighbours": "11 Rh at a mean 2.67 Å", "Voronoi_volume_A3": 14.4}, "guest_to_neighbours_A": {"Rh": [2.62, 2.62, 2.65, 2.65, 2.7, 2.7, 2.7, 2.7, 2.72, 2.72, 2.75]}, "guest_Voronoi_volume_A3": 14.6, "largest_move_of_the_host_A": 0.07, "guest_Bader_charge_e": 1.61, "segregation_energy_eV": 0.2}}, {"form": "in place of Rh, 0.6 Å from the plane", "such_places_per_nm2": 9.23, "r²SCAN": {"site_without_the_guest": {"neighbours": "10 Rh at a mean 2.63 Å", "Voronoi_volume_A3": 14.1}, "guest_to_neighbours_A": {"Rh": [2.48, 2.61, 2.62, 2.63, 2.63, 2.65, 2.65, 2.66, 2.72, 2.72]}, "guest_Voronoi_volume_A3": 14.2, "largest_move_of_the_host_A": 0.05, "guest_Bader_charge_e": 1.56, "segregation_energy_eV": 0.29}}], "lowest_form": {"segregation_energy_eV": {"r²SCAN": -0.21, "PBEsol": -0.22, "RPBE": -0.19}, "agreement": "The methods agree on the sign. In r²SCAN, PBEsol and RPBE the boundary binds the guest. They span 0.03 eV, or 14% of the largest."}, "cohesion": {"method": "The cell is parted at the weakest cut that was found for the clean boundary (others may be as weak) by 13 Å of vacuum, with a dipole correction, and relaxed. The change in the work of separation is the guest's energy on the faces less that in its lowest form at the boundary (Rice and Wang's measure), so a positive one strengthens it and a negative one embrittles it. This is ideal brittle parting, with no plasticity, and it matters only as far as the guest gathers there. r²SCAN relaxed 3 of the potential's forms on the faces.", "lab_check": "This sort passed its lab check, of the sign of a guest's effect on cohesion in metals. Most of those measurements are loose, and the size of the change is unchecked.", "doubts": ["Some of these results are doubtful; see the notes after them."], "with_the_guest_in_its_lowest_form_on_or_just_under_either_face": {"form": "in place of Rh, 2.3 Å beneath the outermost plane of a face", "r²SCAN": {"site_without_the_guest": {"neighbours": "12 Rh at a mean 2.68 Å", "Voronoi_volume_A3": 13.6}, "guest_to_neighbours_A": {"Rh": [2.55, 2.63, 2.63, 2.67, 2.68, 2.7, 2.71, 2.71, 2.71, 2.74, 2.74, 2.74]}, "guest_Voronoi_volume_A3": 13.6, "largest_move_of_the_host_A": 0.06, "guest_Bader_charge_e": 1.67, "change_in_work_function_eV": 0.0, "segregation_energy_eV": -0.43}, "change_in_work_of_separation_eV_per_guest": {"r²SCAN": -0.22, "PBEsol": -0.23, "RPBE": -0.23}, "at_this_coverage": {"r²SCAN": {"J_m2": -0.04, "percent_of_the_clean_work": -1.1}}, "agreement": "The methods agree on the sign. In r²SCAN, PBEsol and RPBE it lowers the work of separation of the boundary. They span 0.01 eV, or 4% of the largest."}, "with_the_guest_left_where_that_cut_finds_it": "That cut misses the guest, which stays 3.0 Å under a face.", "notes_on_the_results": {"doubts": ["In r²SCAN, on the faces, the cell without the guest is magnetic, which may be an artefact."]}}, "structure": {"about": "The lowest form at the boundary, relaxed in r²SCAN, in Å, from the guest outwards. The boundary is normal to z.", "cell": [[5.375, 8.062, 0.0], [-5.375, 8.062, 0.0], [0.0, 0.0, 24.61]], "atoms": "Ta 0.00 0.00 0.00; Rh 0.00 0.98 2.46; Rh -1.34 -2.20 -0.72; Rh 1.34 -2.20 -0.72; Rh -2.68 0.02 -0.08; Rh 1.35 -1.38 1.86; Rh 2.68 0.02 -0.08; Rh -1.35 -1.39 1.86; Rh 1.34 2.27 0.52; Rh -1.34 2.27 0.52; Rh -1.34 1.35 -1.99; Rh 1.34 1.36 -1.99; Rh 0.00 -0.85 -2.62; Rh 0.00 -3.55 1.16; Rh -2.68 0.99 2.43; Rh 2.68 0.99 2.43; Rh -2.68 -0.86 -2.62; Rh 2.68 -0.86 -2.62; Rh 0.00 3.62 -1.37; Rh 0.00 -0.90 4.09; Rh 1.34 3.15 2.99; Rh -1.34 3.16 2.99; Rh 2.68 -3.53 1.17; Rh -2.68 -3.53 1.17; Rh 4.03 -1.36 1.86; Rh -4.04 -1.36 1.86; Rh 0.00 -4.45 -1.37; Rh 0.00 4.53 1.16; Rh -1.34 -3.08 -3.26; Rh 1.34 -3.08 -3.26; Rh -2.68 3.59 -1.38; Rh 2.68 3.59 -1.38; Rh -4.03 1.35 -1.99; Rh 4.03 1.35 -1.99; Rh 0.00 2.72 -3.87; Rh 1.34 0.48 -4.53; Rh -1.34 0.48 -4.53; Rh 2.69 -0.87 4.09; Rh -2.69 -0.87 4.09; Rh 2.70 2.73 -3.90; Rh -2.70 2.73 -3.90; Rh 0.00 -1.74 -5.19; Rh -1.35 -3.05 4.63; Rh 1.35 -3.05 4.63; Rh 0.00 2.69 5.22; Rh 1.34 -4.92 2.98; Rh -1.35 -4.92 2.98; Rh -1.35 -5.80 0.51; Rh 1.35 -5.80 0.51; Rh 1.35 5.85 -0.72; Rh -1.35 5.85 -0.72; Rh 1.34 0.50 5.90; Rh -1.34 0.50 5.90; Rh -2.69 -1.74 -5.16; Rh 2.69 -1.74 -5.16; Rh 4.03 0.48 -4.53; Rh -4.03 0.48 -4.53; Rh -1.35 4.98 -3.25; Rh 1.35 4.97 -3.25; Rh 2.68 2.68 5.21; Rh -2.69 2.68 5.21; Rh 0.00 -5.34 -3.87; Rh 0.00 1.82 -6.41; Rh 0.00 -1.76 6.55; Rh 1.34 5.03 4.63; Rh -1.34 5.03 4.63; Rh -1.35 -3.99 -5.76; Rh 1.35 -3.99 -5.77; Rh 4.03 0.50 5.90; Rh -4.03 0.50 5.90; Rh -1.34 4.08 -5.77; Rh 1.34 4.08 -5.77; Rh 2.69 1.82 -6.42; Rh -2.69 1.82 -6.42; Rh -1.34 -0.36 -7.09; Rh 1.34 -0.36 -7.09; Rh 2.69 -1.75 6.55; Rh -2.69 -1.75 6.55; Rh 0.00 -7.08 2.42; Rh 0.00 -5.38 5.21; Rh 0.00 7.20 -2.62; Rh 0.00 1.84 7.78; Rh 0.00 -8.05 -0.07; Rh 0.00 -2.70 -7.67; Rh 0.00 6.32 -5.17; Rh -4.03 -0.36 -7.09; Rh 4.03 -0.36 -7.09; Rh 0.00 7.19 4.08; Rh 1.34 -4.00 7.14; Rh -1.34 -4.00 7.14; Rh 1.34 4.06 7.14; Rh -1.35 4.06 7.14; Rh 2.69 1.84 7.78; Rh -2.69 1.84 7.78; Rh 1.34 -0.40 8.44; Rh -1.34 -0.40 8.44; Rh -2.69 -2.70 -7.67; Rh 2.69 -2.70 -7.67; Rh -1.34 3.20 -8.23; Rh 1.34 3.21 -8.23; Rh 0.00 -6.24 -6.41; Rh 0.00 6.31 6.55; Rh 0.00 -0.83 -9.32; Rh 4.03 -0.40 8.44; Rh -4.03 -0.40 8.44; Rh 0.00 5.37 -7.67; Rh 0.00 -2.67 9.05; Rh -1.34 -4.86 -8.23; Rh 1.34 -4.86 -8.23; Rh -2.69 -0.83 -9.32; Rh 2.69 -0.83 -9.32; Rh 2.69 -2.67 9.05; Rh -2.69 -2.67 9.05; Rh 0.00 -6.23 7.78; Rh -1.34 1.33 -9.88; Rh 1.34 1.33 -9.88; Rh 1.34 3.18 9.68; Rh -1.34 3.18 9.68; Rh 0.00 0.96 10.32; Rh 0.00 5.40 9.05; Rh -2.69 0.96 10.32; Rh 2.69 0.96 10.32; Rh -4.03 1.33 -9.88; Rh 4.03 1.33 -9.88; Rh -1.35 -4.89 9.68; Rh 1.34 -4.89 9.68; Rh 0.00 3.67 -10.46; Rh 1.34 -1.30 10.93; Rh -1.35 -1.30 10.93; Rh 0.00 -4.39 -10.46; Rh -2.69 3.67 -10.46; Rh 2.69 3.67 -10.46; Rh -1.34 -2.21 -11.14; Rh 1.34 -2.21 -11.14; Rh 4.03 -1.30 10.93; Rh -4.03 -1.30 10.93; Rh 0.00 0.05 -11.79; Rh 0.00 7.24 -9.32; Rh 2.69 0.04 -11.79; Rh -2.69 0.05 -11.79; Rh 0.00 -3.54 11.59; Rh 2.69 -3.54 11.59; Rh -2.69 -3.54 11.59; Rh 0.00 4.52 11.59; Rh -1.34 2.29 12.22; Rh 1.34 2.29 12.22; Rh 0.00 -7.10 10.32; Rh -1.34 5.86 -11.14; Rh 1.34 5.86 -11.14; Rh 1.34 -5.77 12.22; Rh -1.34 -5.77 12.22; Rh 0.00 -8.02 -11.79"}, "run_times": ["relaxations with the learned potential PET-MAD, which propose the guest's sites, 3 runs (108 to 152 atoms): 165 to 242 s each on 16 vCPUs (AMD EPYC, Intel Xeon).", "r²SCAN relaxation, 12 runs (108 to 152 atoms): 100 to 551 s each on 8 vCPUs (AMD EPYC, AMD EPYC 9755, Intel Xeon).", "r²SCAN single point, with a search for lower electronic states, in the DFT code, 2 runs (108 to 152 atoms): 33 to 67 s each on one H200.", "r²SCAN single point, with a search for lower electronic states, in the DFT code, 3 runs (108 to 152 atoms): 37 to 78 s each on one H100.", "PBEsol stresses of the perfect crystal, for its lattice, in the DFT code (1 atoms): 6 s on 16 vCPUs (AMD EPYC).", "PBEsol single point, with a search for lower electronic states, in the DFT code, 2 runs (108 atoms): 144 to 240 s each on 8 vCPUs (AMD EPYC).", "RPBE stresses of the perfect crystal, for its lattice, in the DFT code (1 atoms): 5 s on 16 vCPUs (AMD EPYC).", "RPBE single point, with a search for lower electronic states, in the DFT code, 2 runs (108 atoms): 247 to 378 s each on 8 vCPUs (AMD EPYC).", "r²SCAN single point, with a search for lower electronic states, in the DFT code, 7 runs (152 atoms): 1,028 to 3,743 s each on 16 vCPUs (AMD EPYC, AMD EPYC 9755, Intel Xeon).", "PBEsol single point, with a search for lower electronic states, in the DFT code (152 atoms): 500 s on 16 vCPUs (Intel Xeon).", "PBEsol single point, with a search for lower electronic states, in the DFT code, 2 runs (152 atoms): 22 to 24 s each on one H200.", "RPBE single point, with a search for lower electronic states, in the DFT code (152 atoms): 570 s on 16 vCPUs (Intel Xeon).", "RPBE single point, with a search for lower electronic states, in the DFT code, 2 runs (152 atoms): 24 s each on one H200.", "r²SCAN relaxation (152 atoms): 36 s on one H200.", "r²SCAN relaxation, in which at least one calculation stopped for want of memory, 3 runs: 730 to 1,876 s each on 16 vCPUs (AMD EPYC, Intel Xeon).", "r²SCAN relaxation, 3 runs (152 atoms): 601 to 1,281 s each on 32 vCPUs (AMD EPYC, Intel Xeon).", "r²SCAN relaxation (152 atoms): 35 s on one H100.", "PBEsol single point, with a search for lower electronic states, in the DFT code, 2 runs (152 atoms): 24 to 44 s each on one H100.", "RPBE single point, with a search for lower electronic states, in the DFT code, 2 runs (152 atoms): 26 to 28 s each on one H100."]}